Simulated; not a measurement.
{"title": "Ar dissolved in ZrN, between its sites and at its vacancies", "series": ["Ar in conducting nitrides, at vacancies", "Ar in conducting nitrides, between the sites", "Light impurities in ZrN, at N vacancies", "Light impurities in ZrN, between the sites"], "method": "Plane-wave PAW DFT in VASP 6.6.1, in a neutral periodic cell of the ideal crystal, of fixed size, with no spin–orbit coupling. The supercells have no spin, though PBEsol tested the guest's main structures for a moment. The learned potentials PET-OMat-S 1.0 and PET-MAD-S 1.6 proposed structures and shaped the optimiser's steps, and give none of the values. r²SCAN relaxed them with quicker settings: a coarse 2×2×2 k-mesh, a smearing of 0.2 eV, a cutoff of 400 eV, and softer PAW datasets, some with fewer semicore shells. Those also gave the guest's force constants, by central differences with the host held still. Its final energies are single points at 500 eV, with the recommended or harder datasets, on a 6×6×6 mesh in the coarse mesh's density (Harris's energy), extrapolated from a smearing of 0.1 eV to none. For those each structure was given any symmetry that it had within 0.1 Å, and stretched to those datasets' lattice, which was relaxed at 800 eV. r²SCAN+rVV10, PBEsol and RPBE gave single points at those structures on the coarse mesh, stretched to each one's own lattice (for r²SCAN+rVV10 only to first order, by the pressure), and take r²SCAN's correction for the mesh and its force constants. Each relaxed its own gases and elements.", "search": "Each potential relaxed the guest from starts all over the crystal and within 2.8 Å of each vacancy, and shook the lowest forms. Forms with a neighbour of another element in the vacancy, and the guest at that neighbour's site, were also sought. r²SCAN screened the unlike low ones by single points, and relaxed the likeliest. A lower form can be missed, and the guest meets no other defect or guest. Twenty random cases were searched again, harder and from another seed but with the same potentials. They gave no lower interstitial, and one trap that was 0.04 eV lower. ", "definitions": "A solution energy is that of putting one guest atom in the crystal, in the lowest form found, and is positive where that costs energy. It's static unless it has the zero-point energies, of the guest and the gas alone. At a vacancy the guest may take the empty site or lie beside it, and the removed atom joins its own pure element (N₂ gas; hexagonal close-packed Zr), so those energies are lower in a crystal that is poor in that element, and the sites are not for one equilibrium. A binding energy is that gained when an interstitial guest meets a vacancy that is already there. A solubility is the guests per host atom in equilibrium with 1 bar of each named gas, for an ideal gas and guests that don't meet. Above about −2 it only says how far the guest's activity must fall for the solution to be dilute, and any compound that the guest forms with the host would cap it. Values at a temperature count the guest's own harmonic vibrations and its equivalent places, but not the host's vibrations, expansion, melting or changes of phase, which can be worth a decade or two. A relaxation volume is the defect's swelling of the crystal at a fixed shape: the rise in the cell's pressure times its volume, over the bulk modulus for an even scaling of the perfect crystal. A free crystal's can differ much where the crystal is anisotropic or its atoms shift under pressure, and a small one even in sign. The strain energy is roughly what the even swelling would release, and hasn't been taken off.", "known_errors": "We found no sound measurement for this sort of guest and host, so these values are unchecked. In tests, a still finer mesh moved solution and binding energies by up to 0.07 eV (6%) in eight cases, harder datasets at 600 eV by up to 0.04 eV (1%) in six, and a self-consistent density moved five solution energies by up to 0.03 eV (1%). Seventeen metals' vacancies were within 3% of a second program's. The fine mesh's own correction can be 0.6 eV (20 to 60%), so the other methods, which borrow it, aren't wholly independent. The cell's size wasn't tested. Relaxation volumes come from the coarse mesh, and were up to 12% off for five interstitials, and probably about 20% for copper's vacancy, though one doubtful test gave 50%.", "doubts": ["Some of these results are doubtful; see the notes after them."], "host": {"name": "ZrN", "structure": "rock salt", "space_group": "Fm-3m (225)", "r²SCAN lattice constants, Å": [4.586, 4.586, 4.586], "r²SCAN bulk modulus, under a uniform stretch with no relaxation, GPa": 263, "supercell": "128 sites, about 13 Å or more from their images", "formation energy, eV per atom": {"r²SCAN": -1.94, "r²SCAN+rVV10": -2.03, "PBEsol": -1.94, "RPBE": -1.55}, "r²SCAN mean Bader charges, e": {"Zr": 1.96, "N": -1.96}}, "forms": {"as an interstitial": {"solution energy, eV": {"from Ar gas": {"static": {"r²SCAN": 12.64, "r²SCAN+rVV10": 12.55, "PBEsol": 12.46, "RPBE": 12.66}, "with zero-point energies": {"r²SCAN": 12.7, "r²SCAN+rVV10": 12.6, "PBEsol": 12.52, "RPBE": 12.72}}}, "agreement": "r²SCAN, r²SCAN+rVV10, PBEsol and RPBE put the static solution energy from Ar gas from 12.46 to 12.66 eV, a spread of 2% of r²SCAN's value.", "log₁₀ of the solubility in this form": {"under Ar": {"100 °C": {"r²SCAN": -177.7, "r²SCAN+rVV10": -176.4, "PBEsol": -175.2, "RPBE": -177.9}, "400 °C": {"r²SCAN": -101.4, "r²SCAN+rVV10": -100.7, "PBEsol": -100.1, "RPBE": -101.5}, "800 °C": {"r²SCAN": -66.0, "r²SCAN+rVV10": -65.6, "PBEsol": -65.2, "RPBE": -66.1}}}, "r²SCAN's lowest form": {"form": "The guest is on a site of N, 0.56 Å from its centre. An atom of N (2.3 Å from the guest) lies off the sites, or shares one.", "guest's nearest atoms' distances, Å": {"N": [2.33, 2.8, 2.8, 2.8], "Zr": [2.4, 2.4, 2.4, 2.83, 2.83, 2.83]}, "guest's Bader charge, e": -0.29, "guest's Bader volume, Å³": 14.2, "quanta of the guest's vibrations, meV": [37, 37, 40], "relaxation volume, Å³": 24.9, "strain energy of the fixed cell, eV": 0.33, "atoms around the guest (x y z from it, Å)": "N 1.35 -1.35 -1.35; Zr -2.34 -0.37 -0.37; Zr 0.37 -0.37 2.34; Zr 0.37 2.34 -0.37; N 0.32 1.97 1.97; N -1.97 1.97 -0.32; N -1.97 -0.32 1.97; Zr 0.33 -2.80 -0.33; Zr 0.33 -0.33 -2.80; Zr 2.80 -0.33 -0.33; N 2.63 -0.32 1.95; N -1.95 -0.32 -2.63; N 2.63 1.95 -0.32; N 0.32 1.95 -2.63; N -1.95 -2.63 -0.32; N 0.32 -2.63 1.95; Zr -1.96 1.96 1.96"}}, "at the N vacancy": {"lone vacancy's formation energy, eV": {"r²SCAN": 3.48, "r²SCAN+rVV10": 3.66, "PBEsol": 3.41, "RPBE": 2.63}, "solution energy, with the making of the vacancy, eV": {"from Ar gas": {"static": {"r²SCAN": 11.72, "r²SCAN+rVV10": 11.7, "PBEsol": 11.1, "RPBE": 11.12}, "with zero-point energies": {"r²SCAN": 11.76, "r²SCAN+rVV10": 11.75, "PBEsol": 11.15, "RPBE": 11.17}}}, "binding energy, eV": {"static": {"r²SCAN": 4.4, "r²SCAN+rVV10": 4.5, "PBEsol": 4.77, "RPBE": 4.17}, "with zero-point energies": {"r²SCAN": 4.42, "r²SCAN+rVV10": 4.51, "PBEsol": 4.78, "RPBE": 4.18}}, "agreement": "r²SCAN, r²SCAN+rVV10, PBEsol and RPBE put the static binding energy from 4.17 to 4.77 eV, a spread of 14% of r²SCAN's value.", "log₁₀ of the vacancies per host atom that would trap half of the guests": {"100 °C": {"r²SCAN": -59.3, "r²SCAN+rVV10": -60.6, "PBEsol": -64.1, "RPBE": -56.1}, "400 °C": {"r²SCAN": -32.7, "r²SCAN+rVV10": -33.4, "PBEsol": -35.4, "RPBE": -31.0}, "800 °C": {"r²SCAN": -20.4, "r²SCAN+rVV10": -20.9, "PBEsol": -22.1, "RPBE": -19.3}}, "in r²SCAN": {"form": "The guest is on a site of N, 0.0 Å from its centre.", "guest's nearest atoms' distances, Å": {"Zr": [2.58, 2.58, 2.58, 2.58, 2.58, 2.58], "N": [3.24, 3.24, 3.24, 3.24, 3.24, 3.24, 3.24, 3.24, 3.24, 3.24, 3.24, 3.24]}, "guest's Bader charge, e": -0.36, "guest's Bader volume, Å³": 15.5, "quanta of the guest's vibrations, meV": [29, 29, 29], "relaxation volume, Å³": 13.9, "strain energy of the fixed cell, eV": 0.1, "atoms around the guest (x y z from it, Å)": "Zr -2.58 0.00 0.00; Zr 0.00 -2.58 0.00; Zr 0.00 0.00 2.58; Zr 0.00 0.00 -2.58; Zr 0.00 2.58 0.00; Zr 2.58 0.00 0.00; N 0.00 2.29 2.29; N 0.00 -2.29 -2.29; N 2.29 0.00 2.29; N 2.29 -2.29 0.00; N -2.29 0.00 -2.29; N -2.29 2.29 0.00; N 2.29 2.29 0.00; N 2.29 0.00 -2.29; N 0.00 2.29 -2.29; N -2.29 -2.29 0.00; N -2.29 0.00 2.29; N 0.00 -2.29 2.29"}}, "at the Zr vacancy": "No relaxation of the guest there converged."}, "notes_on_the_results": {"doubts": ["The fixed cell holds 0.33 eV of strain with the lowest interstitial, and in a larger one its energy would probably be lower by half of that or more."]}, "run_times": ["a perfect crystal, relaxed in r²SCAN in VASP, 3 runs (2 atoms): 53 to 218 s each on 32 vCPUs (AMD EPYC).", "a perfect crystal, relaxed in PBEsol in VASP, 2 runs (2 atoms): 59 to 96 s each on 32 vCPUs (AMD EPYC).", "a perfect crystal, relaxed in RPBE in VASP, 2 runs (2 atoms): 71 to 82 s each on 32 vCPUs (AMD EPYC).", "a perfect crystal, relaxed in r²SCAN+rVV10 in VASP, 2 runs (2 atoms): 97 to 293 s each on 32 vCPUs (AMD EPYC, Intel Xeon).", "a reference gas, relaxed in r²SCAN in VASP, with its vibrations, 2 runs (1 to 2 atoms): 55 to 351 s each on 16 vCPUs (AMD EPYC).", "a reference gas, relaxed in PBEsol in VASP, with its vibrations, 2 runs (1 to 2 atoms): 25 to 131 s each on 16 vCPUs (AMD EPYC, Intel Xeon).", "a reference gas, relaxed in RPBE in VASP, with its vibrations, 2 runs (1 to 2 atoms): 31 to 185 s each on 16 vCPUs (AMD EPYC).", "a reference gas, relaxed in r²SCAN+rVV10 in VASP, with its vibrations, 2 runs (1 to 2 atoms): 80 to 1,448 s each on 16 vCPUs (AMD EPYC, Intel Xeon).", "single points in r²SCAN and r²SCAN+rVV10 in VASP, with Bader charges by critic2, and r²SCAN's levels on the fine mesh, 7 runs (127 to 129 atoms): 4,235 to 12,550 s each on 32 vCPUs (AMD EPYC, Intel Xeon).", "a PBEsol single point in VASP, on the coarse mesh, 7 runs (127 to 129 atoms): 1,003 to 1,409 s each on 16 vCPUs (AMD EPYC, Intel Xeon).", "a RPBE single point in VASP, on the coarse mesh, 7 runs (127 to 129 atoms): 791 to 1,191 s each on 16 vCPUs (AMD EPYC, Intel Xeon).", "a search for forms and paths with the learned potential PET-OMat-S 1.0, which only proposes structures (129 atoms): 527 s on 8 vCPUs (Intel Xeon).", "a search for forms and paths with the learned potential PET-MAD-S 1.6, which only proposes structures (129 atoms): 1,196 s on 8 vCPUs (AMD EPYC).", "the choice of the next runs, with any further paths from the learned potential PET-OMat-S 1.0, 9 runs: 2 to 203 s each on 4 vCPUs (AMD EPYC, Intel Xeon).", "a r²SCAN single point in VASP, to screen a proposed structure, 18 runs (129 atoms): 881 to 1,654 s each on 16 vCPUs (AMD EPYC, Intel Xeon).", "a r²SCAN relaxation in VASP, with the guest's force constants, 3 runs (128 to 129 atoms): 4,651 to 7,926 s each on 32 vCPUs (AMD EPYC).", "a r²SCAN search for a saddle in VASP, with the guest's force constants and a descent to its ends, 4 runs (129 atoms): 4,414 to 11,488 s each on 32 vCPUs (AMD EPYC).", "PBEsol single points in VASP, with and without spin, 3 runs (128 to 129 atoms): 1,952 to 3,626 s each on 16 vCPUs (AMD EPYC, Intel Xeon).", "a search for single sites' forms with the learned potential PET-MAD-S 1.6, which only proposes structures, 2 runs (127 atoms): 425 to 513 s each on 4 vCPUs (AMD EPYC).", "a search for single sites' forms with the learned potential PET-OMat-S 1.0, which only proposes structures, 2 runs (127 atoms): 421 to 538 s each on 4 vCPUs (AMD EPYC).", "a r²SCAN relaxation in VASP, 2 runs (127 atoms): 2,337 to 2,758 s each on 32 vCPUs (AMD EPYC).", "a search for the guest's forms at a vacancy with the learned potential PET-OMat-S 1.0, which only proposes structures, 3 runs (128 atoms): 121 to 164 s each on 8 vCPUs (AMD EPYC, Intel Xeon).", "a search for the guest's forms at a vacancy with the learned potential PET-MAD-S 1.6, which only proposes structures, 2 runs (128 atoms): 158 to 176 s each on 8 vCPUs (Intel Xeon)."]}